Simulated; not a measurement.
{"formula": "Ca3AgSi3", "space_group": "C2/m", "property": "Bader charges", "method": {"name": "r²SCAN, with Bader's analysis of the density", "program": "our DFT code", "known_error": "In our tests on over 100 crystals, our DFT code's and VASP's mean charges of an element differed by 0.01 e in the median, and by about 0.3 e at most, in perchlorates, where our DFT code's match a calculation with all the electrons."}, "notes": ["Sites are numbered by element in the order of the structure's list, and are given only where an element's atoms differ by 0.05 e or more.", "A Bader charge is not an oxidation state: in a salt it's usually smaller, and in an alloy it also counts how the atoms share the space.", "Our own script averages the atoms' charges, and gives any maximum of the density on a bond between two like atoms of a non-metal or metalloid to those atoms.", "Electrons between the atoms, as in an electride, count as an atom's unless the density has a maximum there."], "structure": {"cell": {"a": 10.672, "b": 4.469, "c": 14.182, "beta": 110.91}, "sites": [["Ca", "4i", 0.0431, 0, 0.3805], ["Ca", "4i", 0.1025, 0, 0.9231], ["Ca", "4i", 0.2459, 0, 0.2252], ["Ag", "4i", 0.2467, 0, 0.6064], ["Si", "4i", 0.3828, 0, 0.4572], ["Si", "4i", 0.3995, 0, 0.9254], ["Si", "4i", 0.46, 0, 0.7758]], "relaxed_in": "r²SCAN", "starting_structure": "a guess, made by putting other elements into another crystal's structure, and relaxing or resizing it with learned potentials"}, "values": {"mean_charges_e": {"Ca": 1.36, "Ag": -0.66, "Si": -1.14}, "charges_of_unlike_sites_e": {"Si1": -0.71, "Si2": -1.32, "Si3": -1.4}, "mean_basin_volumes_Å3": {"Ca": 14.6, "Ag": 24.4, "Si": 29.9}}, "ground_state": {"method": "r²SCAN", "program": "our DFT code", "energy_above_hull_meV_per_atom": 0, "magnetic_order": "none"}, "run_times": {"this_property": ["Our DFT code, r²SCAN single point with Bader charges (14 atoms, 288 k-points): 13 s on 16 vCPUs (AMD EPYC)."]}}